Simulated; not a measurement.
{"film": "amorphous InGaZnO₄", "defect": "an oxygen vacancy", "series": "Oxygen vacancies in amorphous InGaZnO₄, from site to site", "method": "Plane-wave PAW DFT in our DFT code, at the one k-point (¼, ¼, ¼) and at the film's own fixed lattice. r²SCAN found the structures, with the middle of a smooth cutoff at 330 eV in the searches and then at 540 eV. HSE06, DD-PBE0 and HISS are single points at those structures, at 510 eV. DD-PBE0 has 1/ε∞ = 0.276 of exact exchange, by the film's calculated ε∞, and HISS is a double range-separated hybrid. An even number of electrons was relaxed without spin, and then tested for a lower magnetic state in r²SCAN, but in the hybrids only at saddles with a narrow gap. \"HSE06, relaxed\" is no single point, but has each structure converged again in HSE06. At each charge DFT relaxed starting structures about the site, and for a full shell that stayed there a learned potential proposed more. The lowest form at the site was taken, which needn't be the lowest in the cell. Where hops were searched, it then settled, step by step, into any lower minimum that it reaches with its electrons kept, either over less than 0.2 eV or, if that minimum is no hop away, by a way no higher than its lowest hop. Values are for the settled form unless they say otherwise. A vacancy lies at that O site of the perfect film which is left over when all O are matched to those by the least movement, so it can move while trapped electrons stay on some of the same metals. An ionised one often settles at another site, and its main level then includes that move. Annealing, which wasn't done, would let an ionised one find lower sites and the glass close up further about it, and so raise its levels. A hop moves an O or H by over 1.5 Å to another site, or changes what an H is bonded to. It keeps any trapped electrons at every minimum and saddle on its way, and in r²SCAN has a barrier back of at least 0.15 eV. Its barrier is r²SCAN's highest saddle over the start, with no zero-point energy or correction for images. Where it has several, those within 0.1 eV of that one were tested too, and some lower ones, as where its prefactor is large. Its rate adds the waiting time over any of them that lengthens the wait by a quarter or more in some method. An untested one may still be the slowest. A rate is along that one way, and counts no time in any minimum but the start. A hop's end may fall further. A single hop may be undone, so these aren't the activation energies of diffusion. Climbing-image nudged elastic bands (NEBs) ran towards the likeliest neighbouring minima. A saddle was sought at each hump, and any that converged was relaxed down both sides, until saddles, or NEBs with no hump, joined the two ends, or a few rounds had run. The lowest hops found are given, with each sort of end in turn. Rates are from harmonic transition-state theory with quantum modes and no thermal expansion, times Skodje and Truhlar's tunnelling factor for a parabolic barrier. A prefactor is one saddle's rate divided by exp(−barrier/kT), so it includes the zero-point energy, which the barrier leaves out. Every method's rate has r²SCAN's prefactor, in which any other mode within 15 cm⁻¹ of zero counts as 15. The modes are the whole cell's, at the lower cutoff. Structures and charges are r²SCAN's. In, Ga and Zn count as bonded to O within 2.65, 2.35 and 2.5 Å, and to H within 2.45, 2.2 and 2.25. A bond to O is broken or made if it passes that by 0.15 Å on both sides. Coordinates are in Å from the O, the vacant site, the H or the middle of two H.", "film's_making": "The film is modelled by 8 cubic, periodic and stoichiometric cells of 168 atoms, with no surface and no hydrogen of their own. A learned potential cooled each from a melt, at 10 K/ps from 1,900 to 700 K, at no pressure. r²SCAN relaxed the cells to zero pressure, though a cube keeps a shear stress of about 1 GPa, and aged them: it put a vacancy (neutral, and +2) or a proton at each O, or a hydride beside each metal atom, relaxed, undid that and relaxed again, and kept any form that was over 0.04 eV lower with no O–O or metal–metal bond. A wider search can still find lower ones. A sputtered or ALD film isn't made so, and its structure may differ.", "known_errors": "At 34 sites r²SCAN's search was repeated with twice the effort and another seed. Of their 50 lowest barriers, 37 stayed within 0.05 eV. The rest moved by a median of 24%, and three several-fold, mostly as the defect began in another form. At the full cutoff and with opposite finite differences, 12 hops' r²SCAN prefactors moved by 0.08 of a decade (root mean square; 20%), but the harmonic approximation itself wasn't tested. Converged again in cells eight times as large, in r²SCAN at the lower cutoff, 61 barriers moved by 0.10 eV (root mean square; 12% of their mean), and most where the defect rearranges the film widely. Nine more had saddles whose filled level lay over r²SCAN's conduction edge or within 0.3 eV of it, and at least four of those ionised. Even with their electrons kept at the defect, the nine fell by 25% on average (17% in HSE06 at those structures), and two by over 75%. At the same structures, 31 r²SCAN barriers differed in VASP by 0.05 eV (root mean square; 6%). Against the RPA at the same structures, 36 barriers of defects with H were on average 12% lower in r²SCAN, and 7 to 8% in HSE06 and DD-PBE0, while HISS's scattered by 12%. For 24 of bare vacancies, the root mean square difference was 5% in HSE06 and DD-PBE0, 10% in r²SCAN and 14% in HISS. ", "lab_check": "We found no measured barrier or rate that is known to be this defect's, so these values are unchecked. Models of films' anneals and transistors' drift that were built on like calculations have missed their tests against measurements.", "cell": {"atoms": "In24 Ga24 Zn24 O96", "side_Å": 12.84, "film's_density_g/cm³": 5.84}, "site": "cell 5, site 89 (InZn3), an O that was chosen at random, apart from its cell's others", "charges": [{"charge": "+2", "start": {"vacant_O_site_in_the_perfect_film": {"its_metals_(and_how_many_O_each_has)": "Zn at 1.95 Å (4 O), Zn at 1.99 Å (5 O), Zn at 2.07 Å (4 O), In at 2.08 Å (5 O)", "Bader_charge_e": -1.29, "electron's_potential_energy_over_the_mean_at_O_eV": 0.08}}, "search": "12 relaxations at neighbouring places, 25 NEBs and 28 saddles", "hops": [{"hop": "the vacancy moves", "saddles_on_the_way": 1, "film's_change": {"furthest_move": "O by 1.90 Å", "move_over_0.5_Å": "4 O and 1 Zn", "bonds_broken": "3 In–O, 2 Ga–O and 2 Zn–O", "bonds_made": "2 Ga–O and 3 Zn–O"}, "saddle": {"its_unstable_mode_moves_most": "O", "moving_O's_metals": "Zn at 1.94 Å (4 O), In at 2.07 Å (4 O), Ga at 2.25 Å (5 O)", "atoms_within_3.5_Å_of_the_moving_O_xyz": "O 0.00 0.00 0.00; Zn 0.74 1.52 0.97; In 0.10 -1.94 0.72; Ga -1.94 -0.41 -1.07; Zn 2.44 -0.28 -1.18; O -1.41 -2.26 -0.68; O -0.06 2.94 -0.11; O -2.43 1.39 -1.06; O -0.72 -1.47 2.58; O 1.59 -1.95 -1.81; O -1.27 -0.54 -2.83; O -0.80 2.00 2.32; In -1.97 2.52 0.56; In -2.06 0.15 2.82", "imaginary_wavenumber_cm⁻¹": 142}, "end": {"metals_about_the_emptied_site": "In3Ga"}, "end_over_the_start_eV": {"r²SCAN": -0.15, "HSE06": -0.3, "DD-PBE0": -0.32, "HISS": -0.47, "HSE06, relaxed": -0.3}, "barrier_eV": {"r²SCAN": 0.58, "HSE06": 0.56, "DD-PBE0": 0.57, "HISS": 0.61, "HSE06, relaxed": 0.56}, "barrier's_range_across_methods": {"eV": 0.06, "percent_of_their_mean": 10}, "zero-point_change_eV": -0.06, "rates": {"100 °C": {"prefactor_THz": 260.0, "log10_of_the_rate_per_second": {"r²SCAN": 6.6, "HSE06": 6.9, "DD-PBE0": 6.8, "HISS": 6.1, "HSE06, relaxed": 6.9}, "range_in_decades": 0.8}, "250 °C": {"prefactor_THz": 230.0, "log10_of_the_rate_per_second": {"r²SCAN": 8.8, "HSE06": 9.0, "DD-PBE0": 8.9, "HISS": 8.4, "HSE06, relaxed": 9.0}, "range_in_decades": 0.6}, "400 °C": {"prefactor_THz": 210.0, "log10_of_the_rate_per_second": {"r²SCAN": 10.0, "HSE06": 10.2, "DD-PBE0": 10.1, "HISS": 9.7, "HSE06, relaxed": 10.2}, "range_in_decades": 0.4}}}, {"hop": "the vacancy moves", "saddles_on_the_way": 3, "at_the_highest": "a rearrangement on the way", "film's_change": {"furthest_move": "O by 2.17 Å", "move_over_0.5_Å": "5 O and 1 Zn", "bonds_broken": "2 In–O and 2 Zn–O", "bonds_made": "1 In–O, 2 Ga–O and 3 Zn–O"}, "saddle": {"its_unstable_mode_moves_most": "O", "moving_O's_metals": "Zn at 1.82 Å (4 O), Zn at 1.97 Å (5 O), Zn at 1.98 Å (4 O)", "atoms_within_3.5_Å_of_the_moving_O_xyz": "O 0.00 0.00 0.00; Zn -1.51 1.01 0.05; Zn 0.55 -0.60 -1.80; Zn 1.57 -0.33 1.16; O 2.36 -1.07 -0.49; In -1.86 -2.24 -0.15; In 1.99 2.22 -0.53; O 1.81 0.95 -2.27; O -3.04 -0.41 -0.28; O -0.56 -2.21 -2.17; O 0.96 -1.10 2.82; O 2.53 1.42 1.42; O -2.18 2.18 -1.35", "imaginary_wavenumber_cm⁻¹": 152}, "end": {"metals_about_the_emptied_site": "InZn3"}, "end_over_the_start_eV": {"r²SCAN": 0.36, "HSE06": 0.37, "DD-PBE0": 0.37, "HISS": 0.38, "HSE06, relaxed": 0.36}, "barrier_eV": {"r²SCAN": 0.64, "HSE06": 0.7, "DD-PBE0": 0.71, "HISS": 0.79, "HSE06, relaxed": 0.69}, "barrier's_range_across_methods": {"eV": 0.15, "percent_of_their_mean": 21}, "zero-point_change_eV": -0.05, "rates": {"100 °C": {"prefactor_THz": 310.0, "log10_of_the_rate_per_second": {"r²SCAN": 5.8, "HSE06": 5.0, "DD-PBE0": 4.9, "HISS": 3.8, "HSE06, relaxed": 5.1}, "range_in_decades": 2.0}, "250 °C": {"prefactor_THz": 280.0, "log10_of_the_rate_per_second": {"r²SCAN": 8.3, "HSE06": 7.7, "DD-PBE0": 7.6, "HISS": 6.8, "HSE06, relaxed": 7.8}, "range_in_decades": 1.4}, "400 °C": {"prefactor_THz": 270.0, "log10_of_the_rate_per_second": {"r²SCAN": 9.6, "HSE06": 9.2, "DD-PBE0": 9.1, "HISS": 8.5, "HSE06, relaxed": 9.2}, "range_in_decades": 1.1}}}, {"hop": "the vacancy moves", "saddles_on_the_way": 1, "film's_change": {"furthest_move": "O by 2.11 Å", "move_over_0.5_Å": "2 O and 1 In", "bonds_broken": "1 In–O, 1 Ga–O and 1 Zn–O", "bonds_made": "1 In–O and 1 Zn–O"}, "saddle": {"its_unstable_mode_moves_most": "O", "moving_O's_metals": "Zn at 1.83 Å (5 O), In at 2.04 Å (5 O), Zn at 2.48 Å (5 O)", "atoms_within_3.5_Å_of_the_moving_O_xyz": "O 0.00 0.00 0.00; Zn 1.31 0.78 -1.01; In -1.49 -1.04 0.90; Ga 1.03 -2.06 -0.75; Zn -0.72 2.16 0.98; O -0.12 -2.64 0.63; O -2.56 0.99 0.80; O 2.82 0.37 0.62; O 1.74 -0.90 -2.22; O 0.26 1.39 -2.88; O -2.92 -1.37 -0.61; O 0.98 2.79 1.71; Zn 2.30 1.33 2.26", "imaginary_wavenumber_cm⁻¹": 236}, "end": {"metals_about_the_emptied_site": "InGaZn2"}, "end_over_the_start_eV": {"r²SCAN": -0.17, "HSE06": -0.26, "DD-PBE0": -0.28, "HISS": -0.4, "HSE06, relaxed": -0.26}, "barrier_eV": {"r²SCAN": 0.65, "HSE06": 0.64, "DD-PBE0": 0.64, "HISS": 0.65, "HSE06, relaxed": 0.63}, "barrier's_range_across_methods": {"eV": 0.02, "percent_of_their_mean": 3}, "zero-point_change_eV": -0.01, "rates": {"100 °C": {"prefactor_THz": 8.2, "log10_of_the_rate_per_second": {"r²SCAN": 4.2, "HSE06": 4.3, "DD-PBE0": 4.3, "HISS": 4.1, "HSE06, relaxed": 4.4}, "range_in_decades": 0.3}, "250 °C": {"prefactor_THz": 8.1, "log10_of_the_rate_per_second": {"r²SCAN": 6.7, "HSE06": 6.8, "DD-PBE0": 6.7, "HISS": 6.6, "HSE06, relaxed": 6.8}, "range_in_decades": 0.2}, "400 °C": {"prefactor_THz": 8.1, "log10_of_the_rate_per_second": {"r²SCAN": 8.1, "HSE06": 8.1, "DD-PBE0": 8.1, "HISS": 8.0, "HSE06, relaxed": 8.2}, "range_in_decades": 0.2}}}]}, {"charge": "0", "start": {"vacant_O_site_in_the_perfect_film": {"its_metals_(and_how_many_O_each_has)": "Zn at 1.95 Å (4 O), Zn at 1.99 Å (5 O), Zn at 2.07 Å (4 O), In at 2.08 Å (5 O)", "Bader_charge_e": -1.29, "electron's_potential_energy_over_the_mean_at_O_eV": 0.08}, "trapped_electrons": {"of_the_highest_filled_level": "In with 4 O has 16% (and gains 0.58 e), Zn with 3 O has 15% (and gains 0.41 e), Zn with 4 O has 10% (and gains 0.20 e)", "closest_of_those_metals": "In–Zn at 2.79 Å, against 3.41 in the perfect film"}}, "search": "13 relaxations at neighbouring places, 20 NEBs and 23 saddles", "ionising": "It can give electrons to the conduction band. In r²SCAN the lowest such way found has its top 0.31 eV over the start. That is only an upper bound, and has no rate, since the band lies well over its true edge at this k-point. That way is lower than any hop that was found at this charge, so in r²SCAN it would probably ionise first.", "hops": [{"hop": "the vacancy moves", "saddles_on_the_way": 2, "film's_change": {"furthest_move": "O by 3.39 Å", "move_over_0.5_Å": "1 O, 2 Zn and 1 In", "bonds_broken": "3 In–O, 1 Ga–O and 1 Zn–O", "bonds_made": "1 In–O and 1 Zn–O"}, "saddle": {"its_unstable_mode_moves_most": "O", "moving_O's_metals": "Zn at 1.85 Å (3 O), Zn at 1.88 Å (5 O)", "atoms_within_3.5_Å_of_the_moving_O_xyz": "O 0.00 0.00 0.00; Zn 0.01 0.65 1.73; Zn 1.54 -0.97 -0.49; O -2.11 -0.91 1.42; In -0.93 0.40 -2.72; O 0.93 -0.42 -2.73; O 2.91 0.61 -0.87; O 0.81 -2.74 -1.24; Ga -2.96 -1.02 -0.25; O 1.75 1.10 2.40; O -2.14 -1.26 -1.97; In -0.09 3.17 -0.55; In -0.97 -2.68 1.52; In -2.29 2.15 0.85; O -1.40 1.51 2.74; Ga 2.13 1.00 -2.55; O -3.38 0.81 -0.29", "imaginary_wavenumber_cm⁻¹": 117}, "end": {"trapped_electrons": {"of_the_highest_filled_level": "In with 4 O has 19% (and gains 0.66 e), In with 4 O has 14% (and gains 0.51 e)", "closest_of_those_metals": "In–In at 2.86 Å, against 3.89 in the perfect film"}, "metals_about_the_emptied_site": "In3Zn"}, "end_over_the_start_eV": {"r²SCAN": -0.33, "HSE06": -0.35, "DD-PBE0": -0.38, "HISS": -0.54, "HSE06, relaxed": -0.34}, "barrier_eV": {"r²SCAN": 1.02, "HSE06": 1.11, "DD-PBE0": 1.13, "HISS": 1.15, "HSE06, relaxed": 1.14}, "barrier's_range_across_methods": {"eV": 0.13, "percent_of_their_mean": 12}, "zero-point_change_eV": -0.02, "other_saddles_that_slow_it": [{"over_r²SCAN's_highest_eV": {"r²SCAN": -0.08, "HSE06": 0.21, "DD-PBE0": 0.35, "HISS": 0.69}, "imaginary_wavenumber_cm⁻¹": 75, "zero-point_change_eV": -0.1, "prefactor_THz": {"100 °C": 280.0, "250 °C": 180.0, "400 °C": 150.0}}], "rates": {"100 °C": {"prefactor_THz": 56.0, "log10_of_the_rate_per_second": {"DD-PBE0": -5.5}}, "250 °C": {"prefactor_THz": 56.0, "log10_of_the_rate_per_second": {"DD-PBE0": 0.1}}, "400 °C": {"prefactor_THz": 56.0, "log10_of_the_rate_per_second": {"DD-PBE0": 3.1}}}, "notes": ["Its rates count the other saddle given too, while the barrier and the prefactor beside them are those of r²SCAN's highest alone. A height over it is from single points at both saddles, as the search left them, with spin tested only at a narrow gap.", "It has no rate in r²SCAN, HSE06, HISS and relaxed HSE06, where at another of its saddles the highest filled level lies over the conduction edge or within 0.3 eV of it."]}]}], "note_on_the_runs": "A run of rough relaxations has up to four, with the time of all and the steps of the longest.", "run_times": ["rough r²SCAN relaxations of a search, in our DFT code, 7 runs (167 atoms): 49 to 340 s each on 8 vCPUs (AMD EPYC).", "rough r²SCAN bands, with their saddles and descents, in our DFT code, 45 runs (167 atoms): 153 to 1,538 s each on 8 vCPUs (AMD EPYC, Intel Xeon).", "r²SCAN saddle search and single point, in our DFT code, 5 runs (167 atoms): 213 to 405 s each on 8 vCPUs (AMD EPYC).", "single points in HSE06, DD-PBE0, HISS, with the search for lower states, in our DFT code, 3 runs (167 atoms): 38 to 48 s each on one H100.", "HSE06 saddle search and single point, in our DFT code (167 atoms): 31 s on one H100.", "r²SCAN relaxation and single point, in our DFT code, 4 runs (167 atoms): 180 to 248 s each on 8 vCPUs (AMD EPYC).", "HSE06 relaxation and single point, in our DFT code, 4 runs (167 atoms): 21 to 25 s each on one H200.", "the whole cell's rough r²SCAN force constants, by finite differences, in our DFT code, 6 runs (167 atoms): 156 to 196 s each on one H200.", "single points in HSE06, DD-PBE0, HISS, with the search for lower states, in our DFT code, 5 runs (167 atoms): 37 to 47 s each on one H200.", "HSE06 saddle search and single point, in our DFT code, 3 runs (167 atoms): 27 to 29 s each on one H200.", "the whole cell's rough r²SCAN force constants, by finite differences, in our DFT code (167 atoms): 203 s on one H100.", "single points in r²SCAN, HSE06, DD-PBE0, HISS, with the search for lower states, in our DFT code, 3 runs (167 atoms): 42 to 149 s each on one H100."]}